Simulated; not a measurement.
{"formula": "Tl3AtBr2", "space_group": "Immm", "property": "orbital make-up of the electronic states", "method": {"name": "r²SCAN+rVV10, with Löwdin's projections of the states", "program": "our DFT code", "known_error": "In our tests on 61 crystals, our DFT code and VASP agreed within 0.05 eV on a centre and 1 point on a share nine times in ten, but another choice of orbitals often changes a share by 10 to 60% of itself, and typically moves a centre by 0.1 eV, or by 0.3 for an early metal's d and 0.7 for a metal's p."}, "notes": ["Our DFT code projects the states on free atoms' orbitals, made orthogonal by Löwdin's method, and our own script averages over energy, so counts and shares are approximate.", "A shell's centre is the mean energy of the middle 80% of its filled states, over all its element's atoms, and its marks are the means around their 10% and 90% points. Its count includes its share of the bonds, so a formally empty shell has one too.", "Energies are from the valence-band top, and states are counted down to −17 eV. A shell may have gaps between its marks, so its centre is a mean and needn't be a level. Weight in a distant band can pull a mark far out, and the centre too.", "The shares of the highest filled and the lowest empty state are means over any states that are degenerate with them. Those within 0.3 eV can differ, since a flatter band nearby can outweigh that state.", "The rest of the states lies in shells that aren't named, such as most elements' outer s, or in no orbital, as between the atoms.", "These states are calculated without spin–orbit coupling, which would split At 6p, Br 4p and Tl 6p.", "The remaining notes are on the crystal's structure and ground state.", "Nearly all the compounds of At from which the hull is built are copies of like elements' compounds, so a missing competing phase is likelier than usual.", "Spin–orbit coupling, left out unless a result names it, is strong in At. In our r²SCAN tests it raised four astatides' formation energies by 0.2 eV per At atom, lowered KAtF₄'s by as much, and narrowed the astatides' gaps by up to 0.9 eV.", "Without spin–orbit coupling, the gap in r²SCAN+rVV10 of a halide of Tl or Pb is typically about 10% too narrow.", "With spin–orbit coupling a gap in r²SCAN+rVV10 is usually too narrow, so it needn't be nearer the real one than the gap without."], "structure": {"cell": {"a": 4.795, "b": 6.797, "c": 14.227}, "sites": [["Tl", "2a", 0, 0, 0], ["Tl", "4i", 0, 0, 0.3183], ["At", "2d", 0.5, 0, 0.5], ["Br", "4j", 0.5, 0, 0.1618]], "relaxed_in": "r²SCAN+rVV10", "starting_structure": "a guess, made by putting other elements into another crystal's structure, with its cell estimated from like compounds, by learned potentials and a fit to DFT's volumes"}, "values": {"filled_shells": {"Tl 6s": {"electrons_per_atom": 2.0, "centre_eV": -4.39, "lower_mark_eV": -5.5, "upper_mark_eV": -0.9}, "Tl 6p": {"electrons_per_atom": 0.9, "centre_eV": null, "lower_mark_eV": null, "upper_mark_eV": -1.3}, "At 6p": {"electrons_per_atom": 5.1, "centre_eV": -1.67, "lower_mark_eV": -4.0, "upper_mark_eV": -0.7}, "Br 4p": {"electrons_per_atom": 5.4, "centre_eV": -2.34, "lower_mark_eV": -4.1, "upper_mark_eV": -1.3}}, "shares_within_0.3_eV_of_the_valence_band_top_percent": {"At 6p": 52, "Tl 6s": 29, "Br 4p": 14, "Tl 6p": 3, "the rest": 1}, "shares_within_0.3_eV_of_the_conduction_band_bottom_percent": {"Tl 6p": 82, "Br 4p": 2, "Tl 6s": 1, "At 6p": 1, "the rest": 14}, "shares_of_the_highest_filled_state_percent": {"At 6p": 49, "Tl 6s": 32, "Br 4p": 18, "the rest": 1}, "shares_of_the_lowest_empty_state_percent": {"Tl 6p": 85, "Tl 6s": 1, "the rest": 15}}, "ground_state": {"method": "r²SCAN+rVV10", "program": "our DFT code", "energy_above_hull_meV_per_atom": 40, "magnetic_order": "none"}, "notes_on_the_results": {"notes": ["Part of Tl 6p lies far down, among the s bands, which pull its lower mark down to −14.5 eV, and can pull its centre too, which comes out at −3.94 eV, so neither is given as a value."]}, "run_times": {"this_property": ["Our DFT code, r²SCAN+rVV10 single point with density of states (6 atoms, 6×6×6 k-mesh, 12×12×12 k-mesh for the density of states): 29 s on 16 vCPUs (Intel Xeon)."]}}